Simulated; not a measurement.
{"reaction": "AlFI2 + HI → AlI3 + HF", "what": "Protolysis in the gas: the I of HI takes the place of F on Al, and that leaves with its H.", "about": "One reaction of two uncharged molecules in the gas. The first is a precursor for atomic layer or chemical vapour deposition, a fragment of one or the product of its earlier exchanges, and the other a co-reactant, etchant, by-product or radical that it may meet. Such reactions run where doses overlap, and are only analogues of those on a surface. The reaction was listed by rule, so the same pair may react faster in another way, and its molecules may never have been made. Each is taken as a monomer, though some, such as BH3 and many of Al's, dimerise. Formulas show which atoms are joined, and no multiple bonds.", "method": {"program": "PySCF 2.15.1, in Gaussian basis sets with density fitting. Elements beyond Kr have scalar-relativistic core potentials, and lighter ones no relativity.", "search": "The learned potential OrbMol-v2 searched each molecule's shapes, conformers and spins. It sought the path from random guesses with the bonds half made, and by drawing the free molecules together, and followed each saddle down on both sides. Isomers of one complex are taken to interconvert freely.", "structures": "The lowest few forms of each molecule and the lowest path's saddles were relaxed in ωB97X-D3(BJ), in def2-TZVP with def2-SVP on C and H. So were that path's intermediates, and the reactants' complex and the deepest one where the potential binds them by over 34 kJ/mol, in one whole spin. That functional also gave the harmonic vibrations (by finite differences), the dipoles, the Mayer bond orders and the Hirshfeld charges, whose free atoms are spherical, spin-restricted Hartree–Fock ones.", "energies": "Single points on those structures in def2-TZVPD, with no counterpoise correction. ωB97M-V is the main method, and each molecule has the spin that is lowest in it. Open shells are unrestricted, and so is a singlet saddle, pair's complex or molecule with a partly filled d shell, where ωB97X-D3(BJ) finds that lower. Those states were tested for stability only in that functional, from which the others start. The d⁰ molecules of Cr, Ru and Os were tested too, unless a doubt says otherwise, but are taken as open shells only where all four functionals prefer that by 8 kJ/mol or more, since exact exchange favours it. Other singlet molecules are restricted and untested. r²SCAN has no exact exchange, and usually puts barriers too low. Spin–orbit coupling is left out, but for the levels of free O, OH and halogen atoms, which are from separate first-order PBE0 runs in our DFT code.", "CCSD(T)": "On restricted Hartree–Fock orbitals with a frozen core, in def2-TZVPP, plus MP2's change on going to def2-QZVPP. It isn't extrapolated to a complete basis. Transition metals' outer s and p shells, and the d shells of Ga to Br and In to I, are correlated in these valence bases with no counterpoise correction, which overbinds their saddles and complexes (by up to 26 kJ/mol, or 39%, in a few tests in MP2).", "thermal_terms": "Ideal gases at 1 bar, of rigid rotors with unscaled harmonic vibrations, each in one conformer. The entropy of modes under about 100 cm⁻¹ is damped by Grimme's formula. All the methods share these terms.", "rates": "Transition-state theory from the free reactants over each saddle, with Eckart's tunnelling. That is in series with their meeting, as hard spheres 5 Å across, and with the products' parting, by detailed balance with such a meeting (or for a single product, with its falling apart at kT/h). They're forward rates, in the limit of high pressure, with any complex in a steady state. An error of 10 kJ/mol changes one eightfold at 300 °C. The shared entropies' error can be tenfold too, and isn't in the spread."}, "known_errors": ["Against measurements on small molecules, ωB97M-V missed three of our five marks. Its reaction enthalpies are off by 7 kJ/mol on average (8%) in 27 cases with no transition metal, which passed, and by 20 (24%) in 14 with one, which missed. Its 16 rates of abstraction are off threefold on average, which passed. Its 12 other rates are off twentyfold, and their changes between like cases by 106%, which missed. The worst are its only two of transition metals: Ti(NMe2)4 with NH3 is ten million times too slow, for no known reason, and Fe(CO)4 with H2, which changes spin, 20,000 times too fast. Its 20 activation energies are off by 7 kJ/mol (42%), which missed. In that order CCSD(T), which lacks that Ti case, is off by 6%, 16%, elevenfold, eightfold and 21%. Four more cases have no calculated rate. Nearly all the rates are of silanes and germanes, and none is of Mo, W, Ru, Rh or Ir, nor of an exchange between centres, a silylation, an addition to an oxo or a transfer of O.", "In 47 random cases with a rate, most of them small, a separate search from other random starts gave one over ten times higher in 1 (2%), by 300,000 times, and over ten times lower in 2.", "DFT refines only the potential's lowest saddle for a stage, unless that fails. "], "molecules": {"AlFI2": {"spin": "singlet", "reacting_bonds": ["Al–F 1.64 Å, order 1.14"], "charges_e": ["Al +0.50"], "dipole_D": 0.93, "symmetry_number": 2}, "HI": {"spin": "singlet", "reacting_bonds": ["H–I 1.61 Å, order 0.99"], "dipole_D": 0.51, "symmetry_number": 1}, "AlI3": {"spin": "singlet", "reacting_bonds": ["Al–I 2.43 Å, order 1.29"], "charges_e": ["Al +0.35"], "dipole_D": 0.01, "symmetry_number": 6}, "HF": {"spin": "singlet", "reacting_bonds": ["H–F 0.93 Å, order 0.97"], "dipole_D": 1.9, "symmetry_number": 1}}, "reaction_enthalpy_at_298_K_kJ_mol": {"ωB97M-V": 36.8, "PW6B95-D3(BJ)": 30.3, "PBE0-D3(BJ)": 23.1, "r²SCAN-D4": 38.0, "CCSD(T)": 33.1, "range": "14.9 kJ/mol, 46% of their mean size", "signs": "agree"}, "of_which_zero_point_kJ_mol": 6.1, "reaction_entropy_at_298_K_J_mol_K": -15.7, "ωB97M-V_reaction_free_energy_at_1_bar_kJ_mol": {"100 °C": 43.0, "200 °C": 45.0, "300 °C": 47.0, "400 °C": 49.1}, "paths": [{"whole_spin": "singlet", "tries": 192, "path": "The lowest found. A lower one may exist.", "stages": [{"saddle_between": "the reactants' complex and the products' complex, by descents in DFT", "imaginary_mode_cm-1": "788i", "enthalpy_over_the_free_reactants_at_298_K_kJ_mol": {"ωB97M-V": 5.4, "PW6B95-D3(BJ)": 0.0, "PBE0-D3(BJ)": -10.7, "r²SCAN-D4": -9.4, "CCSD(T)": 8.0, "range": "18.7 kJ/mol, of values near zero", "signs": "differ"}, "of_which_zero_point_kJ_mol": -0.2, "entropy_at_298_K_J_mol_K": -150.3, "parting": ["Al–F 1.78 Å, order 0.75", "H–I 1.81 Å, order 0.62"], "forming": ["Al–I 2.67 Å, order 0.68", "H–F 1.29 Å, order 0.28"], "charge_on_the_first_reactants_atoms_e": -0.14, "structure_Å": "Al 0.00 0.00 0.00; F -0.84 1.42 0.67; I 0.60 -1.63 1.70; I 1.53 0.58 -1.80; I -2.47 -0.42 -0.93; H -1.90 0.95 0.09"}], "lowest_complexes_found": [{"what": "the reactants' complex", "enthalpy_over_the_free_reactants_at_298_K_kJ_mol": {"ωB97M-V": -30.6, "PW6B95-D3(BJ)": -34.5, "PBE0-D3(BJ)": -36.3, "r²SCAN-D4": -30.9, "range": "5.7 kJ/mol, 17% of their mean size", "signs": "agree"}, "entropy_at_298_K_J_mol_K": -122.9, "parting": ["Al–F 1.65 Å, order 1.11", "H–I 1.61 Å, order 0.96"], "forming": ["Al–I 2.77 Å, order 0.46", "H–F 3.68 Å, order 0.00"], "charge_on_the_first_reactants_atoms_e": -0.3}]}], "rates": {"°C": [100, 200, 300, 400], "log10_rate_constant_cm3_per_molecule_and_s": {"ωB97M-V": [-15.5, -14.9, -14.6, -14.4], "PW6B95-D3(BJ)": [-14.7, -14.3, -14.1, -14.0], "PBE0-D3(BJ)": [-13.5, -13.2, -13.2, -13.2], "r²SCAN-D4": [-15.5, -14.4, -13.8, -13.5], "CCSD(T)": [-15.5, -15.1, -14.8, -14.6], "range": [2.0, 1.9, 1.6, 1.4]}, "ωB97M-V_log10_chance_per_collision": [-5.9, -5.3, -5.1, -4.9], "ωB97M-V_limited_at_300_°C_by": "a saddle", "ωB97M-V_tunnelling_factor_at_the_highest_saddle": [1.0, 1.0, 1.0, 1.0]}, "run_times": ["search over shapes, conformers and spins, with the learned potential OrbMol-v2, 4 runs (2 to 4 atoms): 7 to 15 s each on 4 vCPUs (AMD EPYC, Intel Xeon).", "ωB97X-D3(BJ) relaxations and vibrations, and single points in four functionals, in PySCF, 2 runs (4 atoms): 112 to 127 s each on 8 vCPUs (AMD EPYC).", "ωB97X-D3(BJ) relaxations and vibrations, and single points in four functionals, in PySCF, 2 runs (2 atoms): 10 to 11 s each on 4 vCPUs (AMD EPYC).", "search for a reaction's path, with the learned potential OrbMol-v2, 2 runs (6 atoms): 86 to 233 s each on 16 vCPUs (AMD EPYC).", "ωB97X-D3(BJ) saddle search and vibrations, and single points in four functionals, in PySCF (6 atoms): 729 s on 8 vCPUs (AMD EPYC).", "ωB97X-D3(BJ) relaxation of a complex, its vibrations, and single points in four functionals, in PySCF (6 atoms): 536 s on 8 vCPUs (Intel Xeon).", "CCSD(T) in a triple-zeta basis, and MP2 in that and a quadruple-zeta one, in PySCF (6 atoms): 732 s on 16 vCPUs (AMD EPYC).", "CCSD(T) in a triple-zeta basis, and MP2 in that and a quadruple-zeta one, in PySCF, 2 runs (4 atoms): 117 to 289 s each on 8 vCPUs (AMD EPYC).", "CCSD(T) in a triple-zeta basis, and MP2 in that and a quadruple-zeta one, in PySCF, 2 runs (2 atoms): 4 to 5 s each on 4 vCPUs (AMD EPYC)."]}